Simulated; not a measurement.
{"series": "Substitutional Ni at the 1/2⟨110⟩ edge dislocation in fcc elements", "what_changes": "the host", "about": "These values are gathered from the members' own records, and the series may have further members that aren't given here. A pair of members is compared in the methods that have both. The methods disagree on it if two put it in opposite orders, each by more than any stated margin, and it's otherwise too close to tell if one is within that margin. Signs are counted likewise. A percentage is null where the mean size is within the margin. Agreement between methods doesn't show that they're right.", "quantities": [{"quantity": "the binding energy at the best place found, in eV (positive for attraction)", "methods_and_checks": ["Plane-wave PAW DFT, on periodic arrays of dislocations 1 to 4 nm apart. PBEsol relaxed the structures, or RPBE those of Fe, Co and Ni, and the other methods are single points. This kind of calculation narrowly missed its check against measurements. r²SCAN gave 9 of 13 bindings within a factor of 1.5 (median error 18%), while H in Al, N in Fe, O in Ta and Ag in Al were 36 to 70% too weak. Differences between like cases had 13 of 16 signs right, but a median error of 53%, where 50% was allowed. That covers only the hosts Al, Fe, Ni, Cu, Ag, Ta and W."], "members": [{"member": "Al", "PBEsol": 0.35, "r²SCAN": 0.36, "RPBE": 0.3}, {"member": "Cu", "PBEsol": 0.03, "r²SCAN": 0.03, "RPBE": 0.02}, {"member": "Rh", "note": "Its record lists doubts."}, {"member": "Pd", "note": "Its record lists doubts.", "PBEsol": 0.2, "RPBE": 0.15}, {"member": "Ag", "PBEsol": 0.17, "r²SCAN": 0.16, "RPBE": 0.13}, {"member": "Pt", "note": "Its record lists doubts.", "PBEsol": 0.12, "r²SCAN": 0.02, "RPBE": 0.06}, {"member": "Au", "PBEsol": 0.12, "r²SCAN": 0.11, "RPBE": 0.08}]}]}